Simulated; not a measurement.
{"property": "local vibrational modes of a defect", "host": "α-quartz SiO₂", "formula": "SiO2", "defect": "B on a site of Si paired with an interstitial H", "symbol": "B_Si–H_i", "charge": "0", "space_group_of_the_host": "P3_221", "series": ["Local modes of an interstitial H paired with another defect, in α-quartz SiO₂", "Local modes of B_Si–H_i in α-quartz SiO₂, by charge", "Local modes of B_Si–H_i(0) across hosts"], "method": "Every value is calculated by DFT, and not measured, in the plane-wave PAW program VASP 6.6.1, and is in the meta-GGA r²SCAN unless it's under another method's name. The cell has 72 sites, on the lattice of r²SCAN in our DFT code, with one mean-value k-point, a cutoff of 500 eV and the PAW files B_GW, H_GW, O_GW_new and Si. Each run began with a rough one in PBEsol. The form and spin that it starts from were the lowest at this charge in HSE06, in a search of many sites, shapes and spins in our DFT code, on an earlier build, in which this charge is stable for some Fermi levels. That leaves out states whose carrier spreads into the host's bands. Such a search misses a lower form in about 4% of cases. r²SCAN relaxed that start, and moved each light atom (H#2 and B#1) by ±0.02 Å along three axes. The other force constants began as the perfect supercell's in r²SCAN, with guessed springs for new bonds. Those that a local mode needs were then calculated, by further moves along it, until at least 95% of it lay along calculated moves. That analysis is by our own code. To compare methods, the screened hybrid HSE06 and the GGAs PBEsol and RPBE were each set to relax the defect in that cell, and to move it there along the highest of those modes, up to three (only the highest of a degenerate set), allowing for a small change in their shape. All keep that one lattice. Each method's own would change its values. A stretch's anharmonic levels solve Schrödinger's equation on r²SCAN's curve along that mode alone. That leaves out its coupling to bends, rotation and the neighbours' own motion, which matters most for H between two atoms or in a strong hydrogen bond. There is no dispersion term, spin–orbit coupling, temperature or zero-point expansion of the lattice.", "lab_check": "For modes of H, r²SCAN passed a check against 43 measured lines, mostly stretches, in Si, Ge, III–V and II–VI compounds and oxides. Taking the anharmonic fundamental where one is given, it was 3.3% off on average and 12% at worst, and its changes between defects in one host were 15% off, with the right sign in all 61 that were over 3%. Ten of those stretches have only a harmonic value, which was 5% too high on average. With the same anharmonic shifts, HSE06 was about 4% off (mostly too high), PBEsol 6% (mostly too low) and RPBE 3%. For modes of heavier atoms, r²SCAN passed a check against 45 measured lines in semiconductors, with none in an oxide. It found no mode for one. Its harmonic values of the rest were 2.0% off on average and 9% at worst, and its changes between defects in one host were 8% off, with the right sign in 269 of the 270 that were over 3%. HSE06 was about 2% off, and PBEsol and RPBE 3 to 4% too low. Over both H and heavier atoms, 45 isotope shifts were 4.6% off. Most of the measured lines were read in abstracts, reviews and tables, and no mode in a gap of the host's bands was among them.", "known_error": "In 95 defects in oxides, nitrides and other crystals with wide gaps, a cell of about twice this size changed local modes by 0.5% on average and 2.6% at most, but for one that relaxed otherwise. A 2×2×2 k-mesh changed those of about 120 defects by 0.2% on average and 3% at most. Harder PAW files at 950 eV changed 115 defects' modes by 0.5% on average and 7% at most. Moving every atom changed three defects' by at most 0.2%. A mode near a band's edge can count as local in one cell and not in another, and one can be missed if it's weakly localised, above all in a gap, or if it lies mostly on a displaced neighbour. Under 1,000 cm⁻¹ HSE06's values, which come from its forces, are now and then rough. ", "definitions": "A local mode here lies outside the perfect crystal's phonon bands (over 1% above their top, or in a gap and 2.5% clear of them), and has at least 30% of its kinetic energy on the light atoms and their neighbours. The defect's other atoms may have modes of their own, which are given apart, and only where they were calculated and lie over 2% above the bands. The point group is that of the atoms within about 3 Å of the defect, to 0.05 Å. Modes that it makes degenerate are given as one, at their mean, since the cell's shape and its k-points can split them, and can lower the point group too. Wavenumbers are harmonic unless they're called anharmonic, and are for each element's commonest isotope. Whether a mode shows in infrared absorption or Raman scattering isn't calculated. A light atom's force constants and own wavenumbers are with every other atom held, along its three principal axes, and aren't lines of a spectrum. Its quartiles are those of the wavenumbers among which its kinetic energy along that axis is shared once all atoms move. Inside the host's bands these are rough, since they rest mostly on the perfect crystal's force constants, and are no sharp lines. A small v is a vacancy.", "structure_in_r²SCAN": {"shape": "One B lies 0.62 Å from a 4-fold site of Si, with 3 O at 1.37 to 1.38 Å. One H lies between the sites, with 1 O at 0.97 Å. Those two atoms are 2.69 Å apart.", "point_group": "C1", "atoms_Å": {"B#1": "0.000 0.000 0.000", "H#2": "2.336 -0.338 1.293", "O#3": "1.574 -0.798 1.671", "O#4": "-0.571 -1.216 -0.254", "O#5": "-0.612 0.829 0.898", "O#6": "1.076 0.404 -0.764", "O#7": "4.268 0.798 1.104", "Si#8": "1.722 1.751 -1.380", "Si#9": "1.906 -2.283 2.239", "Si#10": "-0.587 -2.403 -1.351", "Si#11": "-0.656 1.891 2.104"}, "largest_force_left_eV/Å": 0.01}, "electrons_in_r²SCAN": {"net_spin_μB": 0, "least_gap_within_one_spin_at_the_k_point_eV": 7.04, "energies_of_other_net_spins_above_it_unrelaxed_eV": {"2 μB": 7.08}}, "top_of_the_host's_phonon_bands_in_r²SCAN": "1226 cm⁻¹, from the force constants of a perfect cell of 144 sites. Those lack the long-range field of the longest longitudinal optical waves, which may lie higher, or in a gap. Without that field a gap among the optical bands can also close, and a mode in it then isn't listed.", "local_modes": [{"r²SCAN_wavenumber_cm⁻¹": 3719, "degeneracy": 1, "lies": "203% above the host's phonon bands", "motion": "It mainly stretches O#3–H#2.", "shares_of_its_kinetic_energy": {"H#2": 0.94, "O#3": 0.06}, "moves_for_a_longest_of_1": {"H#2": "0.77 0.50 -0.40", "O#3": "-0.05 -0.03 0.02"}, "changes_of_bonds_with_those_moves": {"H#2–O#3": 1.06}, "direction_of_H#2's_move": "67° from the c axis", "isotopes_in_r²SCAN": [{"change": "D in place of H at H#2", "wavenumber_cm⁻¹": 2708, "shift_cm⁻¹": -1011.5, "ratio_of_H's_to_D's": 1.374}, {"change": "¹⁸O in place of ¹⁶O at O#3", "wavenumber_cm⁻¹": 3707, "shift_cm⁻¹": -12.1}], "anharmonic_in_r²SCAN": {"fundamental_cm⁻¹": 3552, "change_from_the_harmonic_%": -4.5, "first_overtone_cm⁻¹": 6930, "fundamental_with_D_cm⁻¹": 2620, "ratio_of_H's_to_D's": 1.356, "change_in_O#3–H#2_in_Å_and_energy_in_eV": ["-0.249 2.929", "-0.124 0.508", "0.000 0.000", "0.124 0.283", "0.249 0.874", "0.373 1.537"]}, "by_method_cm⁻¹": {"r²SCAN": 3719, "HSE06": 3783, "PBEsol": 3543, "RPBE": 3653}, "methods'_range_as_%_of_their_mean": 6.5}, {"r²SCAN_wavenumber_cm⁻¹": 1352, "degeneracy": 1, "lies": "10% above the host's phonon bands", "shares_of_its_kinetic_energy": {"B#1": 0.54, "O#5": 0.24, "O#4": 0.1}, "moves_for_a_longest_of_1": {"B#1": "0.13 -0.81 -0.58", "H#2": "0.03 -0.06 -0.03", "O#4": "0.12 0.32 0.12", "O#5": "-0.18 0.36 0.39", "O#6": "-0.04 0.01 0.05"}, "changes_of_bonds_with_those_moves": {"B#1–O#5": 1.48, "B#1–O#4": -1.12, "B#1–O#6": -0.24}, "direction_of_B#1's_move": "55° from the c axis", "isotopes_in_r²SCAN": [{"change": "¹⁰B in place of ¹¹B at B#1", "wavenumber_cm⁻¹": 1389, "shift_cm⁻¹": 37.1}, {"change": "¹⁸O in place of ¹⁶O at O#5", "wavenumber_cm⁻¹": 1340, "shift_cm⁻¹": -12.1}], "by_method_cm⁻¹": {"r²SCAN": 1352, "HSE06": 1374, "PBEsol": 1333, "RPBE": 1312}, "methods'_range_as_%_of_their_mean": 4.7}, {"r²SCAN_wavenumber_cm⁻¹": 1326, "degeneracy": 1, "lies": "8% above the host's phonon bands", "shares_of_its_kinetic_energy": {"B#1": 0.5, "O#4": 0.15, "O#6": 0.13, "O#5": 0.07}, "moves_for_a_longest_of_1": {"B#1": "-0.78 -0.48 0.41", "H#2": "0.19 -0.14 0.17", "O#4": "0.16 0.41 0.14", "O#5": "0.12 -0.19 -0.23", "O#6": "0.30 0.19 -0.22"}, "changes_of_bonds_with_those_moves": {"B#1–O#5": -0.64, "B#1–O#4": -1.13, "B#1–O#6": 1.39}, "direction_of_B#1's_move": "66° from the c axis", "isotopes_in_r²SCAN": [{"change": "¹⁰B in place of ¹¹B at B#1", "wavenumber_cm⁻¹": 1360, "shift_cm⁻¹": 33.8}], "by_method_cm⁻¹": {"r²SCAN": 1326, "HSE06": 1351, "PBEsol": 1309, "RPBE": 1286}, "methods'_range_as_%_of_their_mean": 5.0}, {"r²SCAN_wavenumber_cm⁻¹": 991, "degeneracy": 1, "lies": "in the gap between the host's phonon bands, from 861 to 1062 cm⁻¹", "motion": "H#2 moves across its bond to O#3: a bend, or wag.", "shares_of_its_kinetic_energy": {"H#2": 0.72, "Si#9": 0.12, "O#3": 0.07}, "moves_for_a_longest_of_1": {"H#2": "0.54 -0.80 0.24", "O#3": "-0.05 -0.04 0.03", "Si#9": "0.03 0.06 -0.03"}, "direction_of_H#2's_move": "76° from the c axis", "isotopes_in_r²SCAN": [{"change": "D in place of H at H#2", "no_value": "It then mixes with other modes, or no longer counts as local."}]}, {"r²SCAN_wavenumber_cm⁻¹": 948, "degeneracy": 1, "lies": "in the gap between the host's phonon bands, from 861 to 1062 cm⁻¹", "shares_of_its_kinetic_energy": {"O#3": 0.2, "O#6": 0.14, "Si#9": 0.14, "Si#8": 0.14, "B#1": 0.12, "O#5": 0.06, "O#4": 0.05, "Si#11": 0.05, "Si#10": 0.02}, "moves_for_a_longest_of_1": {"B#1": "-0.85 -0.04 0.42", "H#2": "0.66 0.08 0.26", "O#3": "-0.21 0.90 -0.38", "O#4": "0.21 -0.27 -0.39", "O#5": "0.14 0.39 0.38", "O#6": "-0.20 -0.78 0.30", "Si#8": "0.23 0.53 -0.27", "Si#9": "0.14 -0.59 0.23", "Si#10": "-0.02 0.17 0.18", "Si#11": "0.00 -0.24 -0.29"}, "changes_of_bonds_with_those_moves": {"B#1–O#5": -0.21, "B#1–O#6": 0.36}, "isotopes_in_r²SCAN": [{"change": "¹⁰B in place of ¹¹B at B#1", "wavenumber_cm⁻¹": 953, "shift_cm⁻¹": 5.5}]}, {"r²SCAN_wavenumber_cm⁻¹": 922, "degeneracy": 1, "lies": "in the gap between the host's phonon bands, from 861 to 1062 cm⁻¹", "shares_of_its_kinetic_energy": {"O#3": 0.29, "Si#9": 0.19, "O#6": 0.1, "B#1": 0.09, "Si#8": 0.07, "H#2": 0.07, "Si#11": 0.07, "O#5": 0.04}, "moves_for_a_longest_of_1": {"B#1": "0.16 -0.03 -0.29", "H#2": "0.69 -0.72 0.07", "O#3": "-0.18 0.45 -0.15", "O#4": "-0.08 -0.07 0.03", "O#5": "-0.01 -0.15 -0.12", "O#6": "0.11 0.26 -0.05", "Si#8": "-0.09 -0.16 0.07", "Si#9": "0.13 -0.26 0.09", "Si#11": "-0.02 0.12 0.13"}, "changes_of_bonds_with_those_moves": {"B#1–O#5": 0.11}, "isotopes_in_r²SCAN": [{"change": "D in place of H at H#2", "no_value": "It then mixes with other modes, or no longer counts as local."}, {"change": "¹⁰B in place of ¹¹B at B#1", "wavenumber_cm⁻¹": 925, "shift_cm⁻¹": 3.3}]}, {"r²SCAN_wavenumber_cm⁻¹": 907, "degeneracy": 1, "lies": "in the gap between the host's phonon bands, from 861 to 1062 cm⁻¹, but so near them that the longest longitudinal optical waves, which the cell lacks, may reach it", "shares_of_its_kinetic_energy": {"Si#10": 0.26, "O#4": 0.21, "B#1": 0.17, "Si#11": 0.12, "O#5": 0.1, "O#3": 0.02}, "moves_for_a_longest_of_1": {"B#1": "0.13 0.94 0.30", "H#2": "0.54 -0.68 0.10", "O#3": "-0.15 0.23 -0.09", "O#4": "0.00 0.63 0.69", "O#5": "-0.10 0.31 0.54", "O#6": "0.16 0.03 -0.19", "Si#8": "-0.12 -0.12 0.11", "Si#9": "0.13 -0.12 0.06", "Si#10": "-0.01 -0.59 -0.52", "Si#11": "0.03 -0.32 -0.41"}, "changes_of_bonds_with_those_moves": {"B#1–O#5": -0.12, "B#1–O#4": 0.27}, "isotopes_in_r²SCAN": [{"change": "¹⁰B in place of ¹¹B at B#1", "wavenumber_cm⁻¹": 914, "shift_cm⁻¹": 6.6}]}], "light_atoms_in_r²SCAN": [{"atom": "H#2", "neighbours_Å": {"O#3": 0.967}, "nearest_N_O_or_F_that_it_faces": "O#7, at 2.25 Å from it and 3.18 Å from O#3, with an angle of 162° at the H", "principal_axes": [{"axis": "-0.77 -0.50 0.40", "force_constant_eV/Å²": 48.3, "own_wavenumber_cm⁻¹": 3610, "quartiles_cm⁻¹": [3720, 3720, 3720]}, {"axis": "-0.60 0.77 -0.20", "force_constant_eV/Å²": 3.21, "own_wavenumber_cm⁻¹": 931, "quartiles_cm⁻¹": [920, 990, 990]}, {"axis": "0.21 0.40 0.90", "force_constant_eV/Å²": 0.56, "own_wavenumber_cm⁻¹": 388, "quartiles_cm⁻¹": [340, 370, 410]}], "harmonic_zero_point_energy_saved_by_D_meV": 86}, {"atom": "B#1", "neighbours_Å": {"O#5": 1.367, "O#4": 1.367, "O#6": 1.381}, "principal_axes": [{"axis": "-0.02 -0.87 -0.49", "force_constant_eV/Å²": 51.9, "own_wavenumber_cm⁻¹": 1133, "quartiles_cm⁻¹": [910, 1350, 1350]}, {"axis": "0.79 0.29 -0.54", "force_constant_eV/Å²": 48.3, "own_wavenumber_cm⁻¹": 1092, "quartiles_cm⁻¹": [920, 1220, 1330]}, {"axis": "0.61 -0.40 0.69", "force_constant_eV/Å²": 11.6, "own_wavenumber_cm⁻¹": 534, "quartiles_cm⁻¹": [390, 590, 610]}]}], "bonds_by_method_Å": {"H#2–O#3": {"r²SCAN": 0.967, "HSE06": 0.964, "PBEsol": 0.982, "RPBE": 0.973}, "H#2···O#7": {"r²SCAN": 2.249, "HSE06": 2.244, "PBEsol": 2.139, "RPBE": 2.256}, "mean from B#1 to O#5, O#4 and O#6": {"r²SCAN": 1.372, "HSE06": 1.367, "PBEsol": 1.377, "RPBE": 1.384}}, "host_crystal": {"primitive_cell_Å": ["4.9192 0.0000 0.0000", "-2.4596 4.2602 0.0000", "0.0000 0.0000 5.4160"], "supercell_matrices": {"72 sites": [[-1, -2, -1], [1, 2, -1], [2, 0, -1]]}}, "run_times": ["r²SCAN relaxation, force constants and local modes, in VASP, in the small cell (73 atoms): 2,441 s on 16 vCPUs (Intel Xeon).", "HSE06 relaxation and displacements, in VASP, in the small cell (73 atoms): 2,430 s on 16 vCPUs (AMD EPYC).", "PBEsol relaxation and displacements, in VASP, in the small cell (73 atoms): 386 s on 16 vCPUs (AMD EPYC).", "RPBE relaxation and displacements, in VASP, in the small cell (73 atoms): 333 s on 16 vCPUs (AMD EPYC).", "r²SCAN single point at another spin, in VASP, in the small cell (73 atoms): 232 s on 16 vCPUs (AMD EPYC)."]}